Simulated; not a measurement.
{"series": "Pairs of Sn on a site of Ga with a defect on a site of As in zinc-blende GaAs, at the charge 0", "what_changes": "the partner", "about": "These values are gathered from the members' own records, and the series may have further members that aren't given here. A pair of members is compared in the methods that have both. The methods disagree on it if two put it in opposite orders, each by more than any stated margin, and it's otherwise too close to tell if one is within that margin. Signs are counted likewise. A percentage is null where the mean size is within the margin. Agreement between methods doesn't show that they're right.", "quantities": [{"quantity": "the relaxation volume, in Å³", "methods_and_checks": ["Plane-wave PAW DFT, from supercells' stresses, with each method on its own lattice. Against measurements, and as a share of their mean size, HSE06 missed the volumes of 12 dopants in Si, Ge, GaAs and diamond by 20% on average, the pressure shifts of 16 levels in Si, Ge, GaAs and InP by 19%, and the traceless dipoles of 6 defects in Si and diamond by 26%, with every clear sign right. Most of those levels' shifts are largely the band's own. No other host was checked, and so no oxide or nitride."], "members": [{"member": "C on a site of As", "HSE06": -17.6, "DD-r²SCAN": -16.2, "r²SCAN": -16.2}, {"member": "N on a site of As", "HSE06": -14.6, "DD-r²SCAN": -13.4, "r²SCAN": -13.2}, {"member": "O on a site of As", "HSE06": -11.5, "DD-r²SCAN": -10.6, "r²SCAN": -10.3}, {"member": "S on a site of As", "HSE06": 11.0, "DD-r²SCAN": 11.7, "r²SCAN": 12.0}, {"member": "Si on a site of As", "HSE06": 9.3, "DD-r²SCAN": 9.7, "r²SCAN": 9.8}, {"member": "a vacancy of As", "HSE06": -7.6, "DD-r²SCAN": -7.4, "r²SCAN": -7.9}], "agreement": {"margin": 0.7, "all methods": {"on_each_member's_sign": {"agree": 6, "disagree": 0}, "on_each_pair's_order": {"agree": 15, "disagree": 0}}, "DD-r²SCAN against HSE06": {"on_each_member's_sign": {"agree": 6, "disagree": 0}, "on_each_pair's_order": {"agree": 15, "disagree": 0}, "mean_difference": 0.8, "mean_absolute_difference_as_percent_of_the_mean_size": 6.7, "mean_absolute_difference_in_changes_between_members_as_percent_of_their_mean_size": 3.9}, "r²SCAN against HSE06": {"on_each_member's_sign": {"agree": 6, "disagree": 0}, "on_each_pair's_order": {"agree": 15, "disagree": 0}, "mean_difference": 0.867, "mean_absolute_difference_as_percent_of_the_mean_size": 8.1, "mean_absolute_difference_in_changes_between_members_as_percent_of_their_mean_size": 5.2}}}]}